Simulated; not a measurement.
{"material": "P-4m2 InGaAs₂(112) [zincblende (110)] on R3m MoS₂(0001)", "family": "junctions of semiconductors and insulators", "design": {"substrate": "MoS2 R3m", "film": "InGaAs2", "fit": 1}, "method": "One abrupt interface between two stoichiometric slabs in vacuum, at 0 K, with the film strained to the substrate. Indices are on the axes of each space group's standard setting. Each crystal was relaxed beforehand in r²SCAN+rVV10 in VASP. The learned potential PET-MAD ranked its faces and endings, and with D3 chose the arrangement, and but for magnetic metals and some other magnets set the film's thinning and inner displacements and each slab's far face, which DFT holds as they are. r²SCAN+rVV10 in our DFT code (PAW, 480 eV, dipole correction) relaxed up to 6 Å on each side of the interface, and the same atoms of each slab alone, for up to three pairs of endings. The values are those of the pair with the highest work of separation less the cost of its two cuts, which is the potential's less what the bare slabs gain in DFT. Band edges are those of the unstrained bulk crystals in HSE06, plus any spin–orbit shift from r²SCAN in VASP, lined up by the atoms' potentials in each slab's middle, and followed to the interface along any field there.", "check_against_measurements": {"summary": "The valence offsets were compared with published measurements on 103 pairs, whatever face was measured, and the conduction offsets on 40, many of them derived from measured gaps. They were 0.91 and 0.93 eV off (root mean square). Half of the valence offsets were within 0.38 eV, but 19 missed by over 1 eV, and the worst by 3.9 eV. Sorted afterwards, those with a face that is said to be made neutral by a partly filled plane, or with a warning of a field, did no better than predicting no change, and those with a gap of over 6 eV were about 1.2 eV off. The work and the dipole are unchecked. About a fifth of the library was added after this comparison: most of its magnets, ordered alloys and semimetals, every crystal of over 24 atoms, and those with Pr, Nd or a noble gas.", "properties": {"valence offset": {"bar": "missed, with a mean error in a change of 0.92 eV, against a bar of 0.35 and 1.76 for predicting no change", "least_change_taken_as_resolved": "0.95 eV"}, "conduction offset": {"bar": "missed, with a mean error in a change of 0.70 eV, against a bar of 0.35 and 1.42 for predicting no change", "least_change_taken_as_resolved": "0.95 eV"}}}, "known_limit": "Our DFT code often warns that a k-mesh, which is shifted off Γ, lacks the crystal's symmetry. For 107 bulk crystals with that warning, the HSE06 gaps were within 0.1 eV of VASP's. Its effect on the slabs is untested.", "warnings": ["InGaAs₂ is a small ordered cell, which stands for a crystal whose mixed atoms are usually disordered. Its gap and band edges may differ from a random one's by a few tenths of an eV.", "Nothing tests how far the two crystals would react in time, or whether this interface could be grown. Other faces, endings or oxygen contents can give very different values."], "substrate": {"formula": "MoS2", "space_group": "R3m", "lattice_lengths_A": [3.178, 3.178, 18.608], "face": "(0001)", "cells_in_the_ending": 1, "outer_planes_before_relaxing": "S, Mo at 1.6 Å", "on_the_relaxed_bare_face": "each element's outermost atom lies at a depth of 0.0 Å for S and 1.6 Å for Mo", "hse06_gap_eV": 1.41, "r2scan_rvv10_gap_without_spin_orbit_coupling_eV": 1.02, "spin_orbit_coupling_included": true, "bare_ionisation_energy_eV": 5.74, "bare_electron_affinity_eV": 4.33}, "film": {"formula": "InGaAs2", "space_group": "P-4m2", "lattice_lengths_A": [4.129, 4.129, 5.929], "face": "(112)", "cells_in_the_ending": 1, "outer_planes_before_relaxing": "InGaAs₂, InGaAs₂ at 2.2 Å", "on_the_relaxed_bare_face": "each element's outermost atom lies at a depth of 0.0 Å for As, 0.7 Å for In and 0.8 Å for Ga", "note": "The lattice lengths are the unstrained crystal's, and the bare levels the strained film's.", "hse06_gap_eV": 0.56, "r2scan_rvv10_gap_without_spin_orbit_coupling_eV": 0.33, "spin_orbit_coupling_included": true, "bare_ionisation_energy_eV": 5.04, "bare_electron_affinity_eV": 4.48}, "fit": "2 cells of InGaAs₂(112) on 11 of MoS₂(0001), with [11-1] along [41-50], in 96.2 Å² and 220 atoms; the film is strained by +2.5% and −3.5% in the plane and +0.7% along its normal", "values": {"valence_offset_eV": 0.57, "conduction_offset_eV": -0.28, "work_of_separation_J_per_m2": 0.25, "shortest_distance_across_A": 3.28, "interface_dipole_eV": -0.13, "alignment": "straddling (type I), with the lower conduction edge in InGaAs₂ and the higher valence edge in InGaAs₂"}, "standard_errors": {}, "definitions": {"valence_offset_eV": "The film's valence edge less the substrate's.", "conduction_offset_eV": "The film's conduction edge less the substrate's.", "work_of_separation_J_per_m2": "The energy to part the interface into two relaxed slabs, with the film still strained.", "shortest_distance_across_A": "The shortest distance between an atom of the substrate and one of the film.", "interface_dipole_eV": "How far joining raises the film's levels against the substrate's, from where a common vacuum level puts them."}, "search": ["the learned potential PET-MAD, with D3's dispersion, relaxed 32 placings, and has a work of separation of 0.27 J/m² for this one", "MoS₂ ends, before relaxing and in one cell of its face, in S, Mo at 1.6 Å", "InGaAs₂ ends, before relaxing and in one cell of its face, in InGaAs₂, InGaAs₂ at 2.2 Å", "InGaAs₂'s indices are on its ordered cell's axes, and its (112) is the (110) face of its parent zincblende"], "other_endings": [], "bonding": "shortest distance across 3.28 Å (As–S, the film's atom first); contacts within 1.17 times their covalent radii and 0.7 Å of both atoms' shortest: none", "structure": {"cell_A": [[-1.589, 8.256, 0.0], [-11.121, -2.752, 0.0], [0.0, 0.0, 60.48]], "symbols": "S Mo S S Mo S S Mo S S Mo S S Mo S S Mo S S Mo S S Mo S S Mo S S Mo S S Mo S S Mo S S Mo S S Mo S S Mo S S Mo S S Mo S S Mo S S Mo S S Mo S S Mo S S Mo S S Mo S S Mo S S Mo S S Mo S S Mo S S Mo S S Mo S S Mo S S Mo S S Mo S S Mo S S Mo S S Mo S S Mo S S Mo S S Mo S S Mo S S Mo S S Mo S S Mo S S Mo S S Mo S As In Ga As As In Ga As As In Ga As As In Ga As As In Ga As As In Ga As As In Ga As As In Ga As As In Ga As As In Ga As As In Ga As As In Ga As As In Ga As As In Ga As As In Ga As As In Ga As As In Ga As As In Ga As As In Ga As As In Ga As As In Ga As As In Ga As", "substrate_atoms": 132, "positions_from_the_learned_potential_A": [[-7.95, 0.93, 7.14], [-7.95, 2.76, 8.69], [-7.95, 0.93, 10.25], [-9.53, -0.0, 13.28], [-9.53, 1.83, 14.84], [-9.53, 0.0, 16.39], [-9.53, 1.83, 19.49], [-7.94, 0.92, 21.04], [-9.53, 1.83, 22.59], [-7.95, 0.9, 25.62], [-7.95, 2.73, 27.17], [-7.96, 0.9, 28.71], [-9.53, 3.68, 7.14], [-9.54, 5.51, 8.69], [-9.53, 3.68, 10.25], [-11.12, 2.75, 13.28], [-11.12, 4.59, 14.84], [-11.12, 2.75, 16.39], [-11.12, 4.59, 19.49], [-9.53, 3.67, 21.04], [-11.12, 4.59, 22.59], [-9.53, 3.65, 25.62], [-9.53, 5.48, 27.18], [-9.54, 3.64, 28.73], [-4.77, 0.93, 7.14], [-4.77, 2.76, 8.69], [-4.77, 0.93, 10.25], [-6.36, 0.0, 13.28], [-6.36, 1.83, 14.84], [-6.36, 0.0, 16.39], [-6.36, 1.83, 19.49], [-4.77, 0.92, 21.04], [-6.36, 1.83, 22.59], [-4.77, 0.9, 25.62], [-4.76, 2.73, 27.18], [-4.76, 0.89, 28.73], [-6.36, 3.68, 7.14], [-6.36, 5.51, 8.69], [-6.36, 3.68, 10.25], [-7.94, 2.75, 13.28], [-7.94, 4.59, 14.84], [-7.94, 2.75, 16.39], [-7.94, 4.59, 19.49], [-6.36, 3.67, 21.04], [-7.94, 4.59, 22.59], [-6.35, 3.65, 25.63], [-6.36, 5.48, 27.19], [-6.35, 3.64, 28.74], [-7.95, 6.43, 7.14], [-6.36, 0.01, 8.69], [-7.95, 6.43, 10.25], [-9.53, 5.5, 13.28], [-7.94, -0.92, 14.84], [-9.53, 5.5, 16.39], [-7.94, -0.92, 19.49], [-7.94, 6.42, 21.04], [-7.94, -0.92, 22.59], [-7.94, 6.4, 25.63], [-6.36, -0.02, 27.18], [-7.95, 6.41, 28.73], [-1.59, 0.93, 7.14], [-1.59, 2.76, 8.69], [-1.59, 0.93, 10.25], [-3.18, 0.0, 13.28], [-3.18, 1.83, 14.84], [-3.18, 0.0, 16.39], [-3.18, 1.83, 19.49], [-1.59, 0.92, 21.04], [-3.18, 1.83, 22.59], [-1.59, 0.89, 25.61], [-1.59, 2.72, 27.18], [-1.59, 0.87, 28.71], [-3.18, 3.68, 7.14], [-3.18, 5.51, 8.69], [-3.18, 3.68, 10.25], [-4.77, 2.75, 13.28], [-4.77, 4.59, 14.84], [-4.77, 2.75, 16.39], [-4.77, 4.59, 19.49], [-3.18, 3.67, 21.04], [-4.77, 4.59, 22.59], [-3.18, 3.64, 25.63], [-3.18, 5.47, 27.18], [-3.18, 3.64, 28.75], [-4.77, 6.43, 7.14], [-3.18, 0.01, 8.69], [-4.77, 6.43, 10.25], [-6.36, 5.5, 13.28], [-4.77, -0.92, 14.84], [-6.36, 5.5, 16.39], [-4.77, -0.92, 19.49], [-4.77, 6.42, 21.04], [-4.77, -0.92, 22.59], [-4.77, 6.39, 25.62], [-3.18, -0.03, 27.17], [-4.77, 6.4, 28.74], [-9.53, -1.83, 7.14], [-9.54, 0.01, 8.69], [-9.53, -1.82, 10.25], [-0.0, 0.0, 13.28], [-11.12, -0.92, 14.84], [-11.12, -2.75, 16.39], [-11.12, -0.92, 19.49], [-9.53, -1.83, 21.04], [-11.12, -0.92, 22.59], [-9.53, -1.86, 25.61], [-9.54, -0.02, 27.17], [-9.53, -1.86, 28.73], [-11.12, 0.93, 7.14], [-11.12, 2.76, 8.69], [-11.12, 0.93, 10.25], [-1.59, 2.75, 13.28], [-1.59, 4.59, 14.84], [-1.59, 2.75, 16.39], [-1.59, 4.59, 19.49], [-11.12, 0.92, 21.04], [-1.59, 4.59, 22.59], [-11.13, 0.89, 25.61], [-11.12, 2.72, 27.16], [-11.12, 0.9, 28.73], [-1.59, 6.43, 7.14], [-0.0, 0.01, 8.69], [-1.59, 6.43, 10.25], [-3.18, 5.5, 13.28], [-3.18, 7.34, 14.84], [-3.18, 5.5, 16.39], [-3.18, 7.34, 19.49], [-1.59, 6.42, 21.04], [-3.18, 7.34, 22.59], [-1.59, 6.39, 25.61], [-1.58, 8.23, 27.16], [-1.58, 6.4, 28.7], [-6.91, 1.03, 53.34], [-10.97, -2.36, 52.62], [-6.2, 3.23, 52.53], [-7.88, 4.87, 53.18], [-9.98, 2.38, 50.97], [-8.16, 0.53, 51.05], [-8.96, 4.68, 50.97], [-9.16, -1.92, 50.81], [-7.6, 5.09, 48.92], [-11.36, 1.83, 48.81], [-10.57, -2.24, 48.8], [-6.83, 0.78, 48.78], [-9.18, -1.8, 46.82], [-8.96, 4.59, 46.74], [-8.17, 0.49, 46.73], [-9.96, 2.15, 46.65], [-6.79, 0.92, 44.72], [-4.99, -0.95, 44.65], [-11.34, 1.83, 44.63], [-7.57, 4.87, 44.56], [-9.96, 2.26, 42.63], [-8.16, 0.4, 42.55], [-8.95, 4.55, 42.54], [-9.15, -2.04, 42.46], [-7.57, 4.98, 40.53], [-11.33, 1.74, 40.46], [-4.97, -0.98, 40.45], [-6.76, 0.68, 40.37], [-9.15, -1.93, 38.44], [-8.94, 4.46, 38.36], [-8.15, 0.36, 38.35], [-9.93, 2.02, 38.27], [-6.81, 0.8, 36.32], [-10.53, -2.43, 36.29], [-11.31, 1.7, 36.25], [-7.56, 4.76, 36.17], [-9.92, 2.16, 34.23], [-8.09, 0.31, 34.04], [-8.91, 4.45, 34.1], [-9.11, -2.13, 34.1], [-7.83, 4.88, 31.91], [-11.7, 1.67, 32.4], [-10.92, -2.55, 32.52], [-6.77, 0.53, 31.76], [-1.35, 2.41, 53.34], [-5.41, -0.98, 52.62], [-11.76, 1.85, 52.53], [-2.32, 6.24, 53.18], [-4.42, 3.76, 50.97], [-2.6, 1.91, 51.05], [-3.4, 6.05, 50.97], [-3.6, -0.54, 50.81], [-2.04, 6.47, 48.92], [-5.8, 3.21, 48.81], [-5.01, -0.86, 48.8], [-1.27, 2.16, 48.78], [-3.62, -0.43, 46.82], [-3.4, 5.97, 46.74], [-2.61, 1.86, 46.73], [-4.4, 3.53, 46.65], [-1.23, 2.29, 44.72], [-10.55, -2.32, 44.65], [-5.78, 3.21, 44.63], [-2.01, 6.25, 44.56], [-4.4, 3.64, 42.63], [-2.6, 1.77, 42.55], [-3.39, 5.93, 42.54], [-3.59, -0.66, 42.46], [-2.01, 6.36, 40.53], [-5.77, 3.12, 40.46], [-10.53, -2.36, 40.45], [-1.2, 2.06, 40.37], [-3.59, -0.55, 38.44], [-3.38, 5.84, 38.36], [-2.58, 1.74, 38.35], [-4.37, 3.4, 38.27], [-1.23, 2.17, 36.33], [-4.99, -1.05, 36.3], [-5.76, 3.08, 36.26], [-1.97, 6.13, 36.19], [-4.37, 3.54, 34.25], [-2.53, 1.71, 34.08], [-3.34, 5.83, 34.14], [-3.53, -0.75, 34.15], [-2.33, 6.28, 31.92], [-6.11, 2.99, 32.4], [-5.29, -1.22, 32.56], [-1.28, 1.97, 31.77]], "relaxed_positions_A": [[-7.95, 0.93, 7.14], [-7.95, 2.76, 8.69], [-7.95, 0.93, 10.25], [-9.53, 0.0, 13.28], [-9.53, 1.83, 14.84], [-9.53, 0.0, 16.39], [-9.53, 1.83, 19.49], [-7.94, 0.92, 21.04], [-9.53, 1.83, 22.59], [-7.95, 0.9, 25.63], [-7.95, 2.73, 27.18], [-7.96, 0.9, 28.73], [-9.53, 3.68, 7.14], [-9.54, 5.51, 8.69], [-9.53, 3.68, 10.25], [-11.12, 2.75, 13.28], [-11.12, 4.59, 14.84], [-11.12, 2.75, 16.39], [-11.12, 4.59, 19.49], [-9.53, 3.67, 21.04], [-11.12, 4.59, 22.59], [-9.53, 3.66, 25.63], [-9.53, 5.48, 27.19], [-9.54, 3.64, 28.74], [-4.77, 0.93, 7.14], [-4.77, 2.76, 8.69], [-4.77, 0.93, 10.25], [-6.36, 0.0, 13.28], [-6.36, 1.83, 14.84], [-6.36, 0.0, 16.39], [-6.36, 1.83, 19.49], [-4.77, 0.92, 21.04], [-6.36, 1.83, 22.59], [-4.77, 0.9, 25.63], [-4.76, 2.73, 27.19], [-4.76, 0.89, 28.74], [-6.36, 3.68, 7.14], [-6.36, 5.51, 8.69], [-6.36, 3.68, 10.25], [-7.94, 2.75, 13.28], [-7.94, 4.59, 14.84], [-7.94, 2.75, 16.39], [-7.94, 4.59, 19.49], [-6.36, 3.67, 21.04], [-7.94, 4.59, 22.59], [-6.35, 3.65, 25.64], [-6.36, 5.48, 27.2], [-6.35, 3.64, 28.75], [-7.95, 6.43, 7.14], [-6.36, 0.01, 8.69], [-7.95, 6.43, 10.25], [-9.53, 5.5, 13.28], [-7.94, -0.92, 14.84], [-9.53, 5.5, 16.39], [-7.94, -0.92, 19.49], [-7.94, 6.42, 21.04], [-7.94, -0.92, 22.59], [-7.94, 6.4, 25.64], [-6.36, -0.02, 27.19], [-7.95, 6.41, 28.74], [-1.59, 0.93, 7.14], [-1.59, 2.76, 8.69], [-1.59, 0.93, 10.25], [-3.18, 0.0, 13.28], [-3.18, 1.83, 14.84], [-3.18, 0.0, 16.39], [-3.18, 1.83, 19.49], [-1.59, 0.92, 21.04], [-3.18, 1.83, 22.59], [-1.59, 0.9, 25.62], [-1.59, 2.73, 27.19], [-1.59, 0.88, 28.72], [-3.18, 3.68, 7.14], [-3.18, 5.51, 8.69], [-3.18, 3.68, 10.25], [-4.77, 2.75, 13.28], [-4.77, 4.59, 14.84], [-4.77, 2.75, 16.39], [-4.77, 4.59, 19.49], [-3.18, 3.67, 21.04], [-4.77, 4.59, 22.59], [-3.18, 3.65, 25.64], [-3.18, 5.48, 27.19], [-3.17, 3.65, 28.75], [-4.77, 6.43, 7.14], [-3.18, 0.01, 8.69], [-4.77, 6.43, 10.25], [-6.36, 5.5, 13.28], [-4.77, -0.92, 14.84], [-6.36, 5.5, 16.39], [-4.77, -0.92, 19.49], [-4.77, 6.42, 21.04], [-4.77, -0.92, 22.59], [-4.77, 6.39, 25.64], [-3.18, -0.03, 27.18], [-4.76, 6.4, 28.75], [-9.53, -1.83, 7.14], [-9.54, 0.01, 8.69], [-9.53, -1.82, 10.25], [0.0, 0.0, 13.28], [-11.12, -0.92, 14.84], [-11.12, -2.75, 16.39], [-11.12, -0.92, 19.49], [-9.53, -1.83, 21.04], [-11.12, -0.92, 22.59], [-9.53, -1.86, 25.63], [-9.53, -0.02, 27.18], [-9.54, -1.86, 28.75], [-11.12, 0.93, 7.14], [-11.12, 2.76, 8.69], [-11.12, 0.93, 10.25], [-1.59, 2.75, 13.28], [-1.59, 4.59, 14.84], [-1.59, 2.75, 16.39], [-1.59, 4.59, 19.49], [-11.12, 0.92, 21.04], [-1.59, 4.59, 22.59], [-11.13, 0.89, 25.63], [-11.12, 2.73, 27.17], [-11.12, 0.9, 28.74], [-1.59, 6.43, 7.14], [-0.0, 0.01, 8.69], [-1.59, 6.43, 10.25], [-3.18, 5.5, 13.28], [-3.18, 7.34, 14.84], [-3.18, 5.5, 16.39], [-3.18, 7.34, 19.49], [-1.59, 6.42, 21.04], [-3.18, 7.34, 22.59], [-1.59, 6.4, 25.62], [-1.59, 8.23, 27.17], [-1.58, 6.4, 28.72], [-6.89, 1.03, 53.36], [-10.95, -2.36, 52.63], [-6.19, 3.23, 52.55], [-7.86, 4.87, 53.2], [-9.97, 2.39, 50.99], [-8.15, 0.53, 51.07], [-8.95, 4.68, 50.99], [-9.15, -1.92, 50.83], [-7.59, 5.09, 48.93], [-11.35, 1.83, 48.82], [-10.56, -2.24, 48.82], [-6.81, 0.78, 48.79], [-9.17, -1.8, 46.83], [-8.95, 4.59, 46.76], [-8.16, 0.49, 46.74], [-9.94, 2.15, 46.67], [-6.78, 0.92, 44.74], [-4.97, -0.94, 44.66], [-11.33, 1.83, 44.65], [-7.55, 4.87, 44.57], [-9.95, 2.26, 42.64], [-8.14, 0.4, 42.57], [-8.94, 4.55, 42.56], [-9.14, -2.04, 42.48], [-7.56, 4.98, 40.55], [-11.32, 1.74, 40.48], [-4.96, -0.98, 40.46], [-6.75, 0.68, 40.38], [-9.14, -1.93, 38.46], [-8.93, 4.46, 38.38], [-8.13, 0.36, 38.37], [-9.92, 2.02, 38.29], [-6.81, 0.81, 36.32], [-10.53, -2.42, 36.31], [-11.3, 1.7, 36.28], [-7.54, 4.76, 36.18], [-9.93, 2.18, 34.26], [-8.1, 0.32, 34.06], [-8.9, 4.45, 34.13], [-9.11, -2.13, 34.12], [-7.84, 4.89, 31.93], [-11.71, 1.66, 32.43], [-10.92, -2.55, 32.56], [-6.76, 0.53, 31.79], [-1.33, 2.41, 53.36], [-5.39, -0.98, 52.63], [-11.75, 1.86, 52.55], [-2.3, 6.24, 53.2], [-4.41, 3.76, 50.99], [-2.59, 1.91, 51.07], [-3.39, 6.05, 50.99], [-3.59, -0.54, 50.83], [-2.03, 6.47, 48.93], [-5.79, 3.21, 48.82], [-5.0, -0.86, 48.82], [-1.25, 2.16, 48.79], [-3.6, -0.43, 46.83], [-3.39, 5.97, 46.76], [-2.6, 1.86, 46.74], [-4.38, 3.53, 46.67], [-1.22, 2.29, 44.74], [-10.53, -2.32, 44.66], [-5.77, 3.21, 44.65], [-1.99, 6.25, 44.57], [-4.39, 3.64, 42.64], [-2.58, 1.78, 42.57], [-3.38, 5.93, 42.56], [-3.58, -0.66, 42.48], [-2.0, 6.36, 40.55], [-5.76, 3.12, 40.48], [-10.52, -2.36, 40.46], [-1.19, 2.06, 40.38], [-3.58, -0.55, 38.46], [-3.37, 5.84, 38.38], [-2.57, 1.74, 38.37], [-4.36, 3.4, 38.29], [-1.23, 2.18, 36.33], [-4.99, -1.05, 36.32], [-5.75, 3.08, 36.29], [-1.96, 6.13, 36.2], [-4.38, 3.55, 34.27], [-2.55, 1.71, 34.09], [-3.33, 5.82, 34.16], [-3.52, -0.75, 34.17], [-2.33, 6.28, 31.94], [-6.13, 3.0, 32.42], [-5.3, -1.21, 32.6], [-1.27, 1.96, 31.8]], "largest_force_eV_per_A": 0.045}, "run_times": ["structure search with the learned potential PET-MAD and D3 (220 atoms): 210 s on 16 vCPUs (AMD EPYC).", "r²SCAN+rVV10 potentials and edges of a bulk crystal in our DFT code, 2 runs (3 to 4 atoms): 6 to 9 s each on 16 vCPUs (AMD EPYC).", "HSE06 band edges of a bulk crystal in our DFT code, 2 runs (3 to 4 atoms): 7 to 17 s each on 16 vCPUs (AMD EPYC).", "r²SCAN+rVV10 relaxation of a slab in our DFT code, 3 runs (88 to 220 atoms): 64 to 889 s each on 16 vCPUs (AMD EPYC, Intel Xeon).", "r²SCAN+rVV10 single point of a slab in our DFT code (220 atoms): 173 s on 60 vCPUs (Intel Xeon).", "r²SCAN+rVV10 single point of a slab in our DFT code, 2 runs (88 to 132 atoms): 82 to 98 s each on 16 vCPUs (AMD EPYC)."]}